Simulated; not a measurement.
{"material": "amorphous Si₅₂La₄₃Ti₅ oxynitride with 38% N", "family": "silicate, aluminate and oxynitride glasses", "design": {"Al": 0, "Mg": 0, "Sr": 0, "La": 43, "Y": 0, "Sc": 0, "Ta": 0, "Ti": 5, "nitrogen": 38}, "nominal_atomic_percent": {"Si": 20.8, "La": 17.2, "Ti": 2.0, "O": 37.2, "N": 22.8}, "method": "One small cell of this glass, which a learned potential quenched from the melt. r²SCAN in the DFT code relaxed the atoms without spin, in a cell whose volume the potential had set, and HSE06 was run on the result. A gap lies between a cell's highest filled and lowest empty levels at Γ, so tail and defect states count. The formation energy is from the elements' crystals and O₂ and N₂ molecules, with no correction. The quench is many orders of magnitude faster than any real melt's, and the glass has no hydrogen or pores, so a deposited film may be denser or lighter. This composition may crystallise, unmix or lose nitrogen when it is really melted.", "check_against_measurements": "None of these values has been checked against measurements.", "atoms_in_the_cell": {"La": 14, "N": 18, "O": 30, "Si": 17, "Ti": 1}, "shows_crystalline_order": false, "formation_energy_ev_per_atom": -2.584, "r2scan_gap_ev": 3.438, "hse06_gap_ev": 4.489, "relaxation": {"converged": true, "steps": 16, "energy_change_ev": -0.244, "largest_force_left_ev_per_angstrom": 0.021}, "structure_from_the_learned_potential": {"cubic_cell_side_angstrom": 10.459, "positions_angstrom": {"La": [[4.557, 2.716, 1.16], [1.964, 5.667, 0.724], [0.763, 1.421, 0.874], [7.667, 2.858, 8.711], [9.801, 0.301, 7.306], [5.978, 6.527, 9.647], [2.075, 10.426, 4.357], [3.786, 5.369, 4.534], [9.056, 5.155, 3.002], [3.474, 1.177, 8.333], [6.335, 1.006, 5.316], [0.059, 6.373, 6.893], [3.816, 9.239, 1.141], [7.069, 6.991, 6.043]], "N": [[9.562, 8.654, 0.75], [1.978, 6.463, 8.541], [3.062, 9.122, 8.412], [9.826, 0.583, 4.521], [2.897, 7.897, 3.447], [1.718, 3.567, 7.663], [9.761, 4.57, 8.641], [1.858, 8.101, 0.282], [0.511, 8.588, 4.936], [5.62, 3.522, 5.213], [0.214, 2.974, 3.063], [4.2, 5.205, 6.837], [5.615, 7.322, 4.028], [8.454, 6.982, 9.123], [10.246, 1.824, 9.108], [0.171, 8.675, 8.535], [6.427, 4.958, 2.866], [8.133, 2.99, 4.003]], "O": [[3.215, 1.026, 0.19], [8.708, 8.776, 3.331], [5.638, 9.1, 10.141], [3.811, 8.329, 5.825], [9.923, 5.587, 0.737], [4.545, 9.941, 3.788], [4.876, 6.847, 1.402], [0.579, 7.206, 2.54], [7.316, 9.921, 1.385], [1.407, 3.53, 10.319], [2.3, 3.225, 4.919], [1.776, 1.171, 6.471], [6.784, 4.864, 7.423], [8.12, 9.736, 9.28], [5.204, 2.771, 7.79], [4.901, 10.371, 6.935], [1.162, 9.844, 2.129], [2.588, 1.73, 2.738], [3.991, 4.768, 9.883], [7.406, 7.223, 1.799], [5.557, 7.856, 7.702], [8.932, 6.08, 5.157], [6.361, 1.261, 10.134], [8.414, 9.087, 5.874], [2.751, 4.27, 2.564], [1.435, 6.02, 4.831], [5.756, 2.272, 2.953], [7.551, 4.75, 10.283], [10.293, 2.868, 5.779], [7.782, 1.416, 6.958]], "Si": [[9.619, 2.265, 4.297], [6.529, 3.51, 3.761], [6.023, 6.56, 2.538], [0.475, 3.375, 8.933], [9.473, 9.381, 4.634], [4.313, 8.392, 4.242], [8.231, 8.656, 1.818], [1.781, 8.145, 8.991], [9.235, 8.438, 9.498], [5.475, 4.063, 6.802], [1.4, 2.753, 6.226], [4.326, 8.857, 7.318], [0.657, 8.469, 1.411], [1.364, 7.437, 4.026], [6.836, 10.177, 10.269], [8.98, 5.492, 9.851], [1.879, 3.085, 3.3]], "Ti": [[3.049, 4.976, 8.264]]}}, "structure_relaxed_by_dft": {"cubic_cell_side_angstrom": 10.459, "positions_angstrom": {"La": [[4.481, 2.721, 1.157], [1.953, 5.638, 0.762], [0.7, 1.432, 0.881], [7.69, 2.833, 8.698], [9.863, 0.245, 7.265], [6.012, 6.406, 9.646], [2.03, 0.025, 4.287], [3.767, 5.461, 4.636], [9.059, 5.233, 2.996], [3.531, 1.11, 8.337], [6.308, 1.102, 5.47], [0.016, 6.214, 6.983], [3.787, 9.199, 1.041], [7.075, 7.081, 5.987]], "N": [[9.548, 8.592, 0.723], [2.02, 6.387, 8.647], [3.106, 9.043, 8.483], [9.813, 0.662, 4.421], [2.858, 8.059, 3.53], [1.705, 3.524, 7.663], [9.765, 4.503, 8.664], [1.825, 8.042, 0.297], [0.452, 8.705, 4.915], [5.63, 3.724, 5.153], [0.221, 3.106, 3.06], [4.159, 5.139, 6.935], [5.563, 7.384, 3.981], [8.491, 6.915, 9.098], [10.239, 1.769, 9.124], [0.191, 8.592, 8.516], [6.519, 5.057, 2.838], [8.13, 3.078, 3.983]], "O": [[3.204, 0.94, 0.172], [8.676, 8.803, 3.28], [5.678, 9.03, 10.162], [3.899, 8.182, 5.908], [9.97, 5.583, 0.722], [4.547, 10.057, 4.045], [4.789, 6.782, 1.379], [0.57, 7.224, 2.587], [7.393, 10.03, 1.303], [1.427, 3.512, 10.299], [2.311, 3.191, 4.921], [1.756, 1.138, 6.469], [6.736, 4.837, 7.521], [8.139, 9.673, 9.219], [5.291, 2.607, 7.548], [4.968, 10.255, 7.041], [1.134, 9.852, 2.069], [2.541, 1.816, 2.643], [4.048, 4.566, 9.91], [7.306, 7.328, 1.72], [5.599, 7.747, 7.768], [8.918, 6.12, 5.225], [6.312, 1.196, 9.99], [8.326, 9.218, 5.779], [2.8, 4.342, 2.635], [1.434, 6.116, 4.893], [5.746, 2.385, 2.911], [7.598, 4.704, 10.313], [10.296, 2.881, 5.756], [7.911, 1.424, 6.941]], "Si": [[9.61, 2.347, 4.261], [6.538, 3.601, 3.717], [5.977, 6.612, 2.506], [0.481, 3.309, 8.931], [9.421, 9.478, 4.566], [4.305, 8.474, 4.322], [8.202, 8.706, 1.767], [1.786, 8.081, 9.007], [9.242, 8.38, 9.47], [5.484, 4.063, 6.79], [1.389, 2.725, 6.221], [4.379, 8.752, 7.392], [0.629, 8.446, 1.418], [1.328, 7.524, 4.079], [6.845, 10.144, 10.193], [9.006, 5.45, 9.862], [1.882, 3.159, 3.302]], "Ti": [[3.041, 4.868, 8.337]]}}, "run_times": ["a learned potential's quench at 7 K/ps in LAMMPS, 4 melts to a run, 4 runs (400 atoms): 3,237 to 3,742 s each on 4 vCPUs (AMD EPYC).", "a learned potential's quench of 6 small cells in LAMMPS (80 atoms): 236 s on 4 vCPUs (AMD EPYC).", "r²SCAN relaxation, 6 runs (80 atoms): 50 to 108 s each on 16 vCPUs (AMD EPYC, Intel Xeon).", "r²SCAN single point, 6 runs (80 atoms): 6 to 16 s each on 16 vCPUs (AMD EPYC, Intel Xeon).", "HSE06 single point, 6 runs (80 atoms): 25 to 45 s each on 16 vCPUs (Intel Xeon)."]}